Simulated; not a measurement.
{"material": "Pnma SrRuO₃(010) on F-43m GaAs(100)", "family": "metals on semiconductors and insulators", "design": {"substrate": "GaAs", "film": "SrRuO3", "fit": 1}, "method": "One abrupt interface between two stoichiometric slabs in vacuum, at 0 K, with the film strained to the substrate. Indices are on the axes of each space group's standard setting. Each crystal was relaxed beforehand in r²SCAN+rVV10 in VASP. The learned potential PET-MAD ranked its faces and endings, and with D3 chose the arrangement, and but for magnetic metals and some other magnets set the film's thinning and inner displacements and each slab's far face, which DFT holds as they are. r²SCAN+rVV10 in our DFT code (PAW, 480 eV, dipole correction) relaxed up to 6 Å on each side of the interface, and the same atoms of each slab alone, for up to three pairs of endings. The values are those of the pair with the highest work of separation less the cost of its two cuts, which is the potential's less what the bare slabs gain in DFT. Band edges are those of the unstrained bulk crystals in HSE06, plus any spin–orbit shift from r²SCAN in VASP, lined up by the atoms' potentials in each slab's middle, and followed to the interface along any field there.", "check_against_measurements": {"summary": "The barriers were compared with published measurements on 249 pairs, whatever face was measured and with a pair's two barriers related by its measured gap, and were 0.45 eV off for electrons and 0.53 for holes (root mean square), with the largest misses on wide gaps. Their differences between two substrates under one metal beat predicting none, though for electrons only narrowly without the gaps of over 5 eV, but those between two metals on one substrate didn't: they were 0.44 eV off against 0.38, though 70% of those measured at 0.2 eV or more had the right sign. The works were compared with those of 62 pairs, mostly from liquid drops on ceramics or glass and then raised by 28% (the median by which the solid metals' calculated surface energies exceed their liquids' measured surface tensions), and were 0.76 J/m² too high on average, most of all on nitrides, SiC and diamond, and their differences were worse than predicting none (1.04 against 0.54 J/m²). The dipole is unchecked. Where two metals' barriers were calculated to differ by 0.65 eV or more, the measured difference was typically a third of that, so a ranking of metals is the calculation's, and may not hold in real contacts. The 25 electron barriers that were calculated at 0.6 eV or less, with 1.5 eV or more for holes, were 0.5 eV too low on average. About a fifth of the library was added after this comparison: most of its magnets, ordered alloys and semimetals, every crystal of over 24 atoms, and those with Pr, Nd or a noble gas. Eleven electron barriers with those metals, seven of them Cr's, were then 0.77 eV off, or 0.43 without Cr on BN, which was 2.2 eV too low. Three more were stopped unfinished.", "properties": {"electron barrier": {"bar": "missed, with an error in a change of substrate of 0.63 eV, against a bar of 0.40 and 1.31 for predicting no change", "least_change_taken_as_resolved": "0.65 eV"}, "hole barrier": {"bar": "missed, with an error in a change of substrate of 0.80 eV, against a bar of 0.40 and 1.71 for predicting no change", "least_change_taken_as_resolved": "0.8 eV"}}, "failed": {"a barrier's change between two metals on one substrate": "an error of 0.44 eV, against a bar of 0.40 and 0.38 for predicting no change", "work of separation": "an error in a change of 1.04 J/m², against a bar of 0.45 and 0.54 for predicting no change"}}, "known_limit": "Against measurements of liquid metals on crystals with a gap, this method's works of separation did worse than predicting no change. They are those of ideal, clean faces, and can be many times the measured ones, above all on diamond, SiC and nitrides. Our DFT code often warns that a k-mesh, which is shifted off Γ, lacks the crystal's symmetry. For 107 bulk crystals with that warning, the HSE06 gaps were within 0.1 eV of VASP's. Its effect on the slabs is untested.", "warnings": ["Nothing tests how far the two crystals would react in time, or whether this interface could be grown. Other faces, endings or oxygen contents can give very different values."], "caution": "Some of these results are doubtful; see the notes after them.", "substrate": {"formula": "GaAs", "space_group": "F-43m", "lattice_lengths_A": [5.65, 5.65, 5.65], "face": "(100)", "cells_in_the_ending": 2, "outer_planes_before_relaxing": "Ga, As₂ at 1.4 Å, Ga₂ at 2.8 Å", "on_the_relaxed_bare_face": "each element's outermost atom lies at a depth of 0.0 Å for Ga and 0.1 Å for As", "hse06_gap_eV": 1.31, "r2scan_rvv10_gap_without_spin_orbit_coupling_eV": 1.02, "spin_orbit_coupling_included": true, "bare_ionisation_energy_eV": 4.86, "bare_electron_affinity_eV": 3.56}, "film": {"formula": "SrRuO3", "space_group": "Pnma", "lattice_lengths_A": [5.531, 7.848, 5.568], "face": "(010)", "cells_in_the_ending": 1, "outer_planes_before_relaxing": "Ru₂O₂, O₂ at 0.5 Å, Sr₂O₂ at 2.2 Å", "on_the_relaxed_bare_face": "each element's outermost atom lies at a depth of 0.0 Å for O, 0.3 Å for Ru and 2.0 Å for Sr", "note": "The lattice lengths are the unstrained crystal's, and the bare levels the strained film's.", "bare_work_function_eV": 4.9}, "fit": "1 cell of SrRuO₃(010) on 2 of GaAs(100), with [001] along [001], in 31.9 Å² and 62 atoms; the film is strained by +2.1% and +1.5% in the plane and −2.0% along its normal", "values": {"electron_barrier_eV": 0.72, "hole_barrier_eV": 0.59, "work_of_separation_J_per_m2": 1.96, "shortest_distance_across_A": 1.83, "interface_dipole_eV": 0.63}, "standard_errors": {}, "definitions": {"electron_barrier_eV": "The substrate's conduction edge less the Fermi level.", "hole_barrier_eV": "The Fermi level less the substrate's valence edge.", "work_of_separation_J_per_m2": "The energy to part the interface into two relaxed slabs, with the film still strained.", "shortest_distance_across_A": "The shortest distance between an atom of the substrate and one of the film.", "interface_dipole_eV": "How far joining raises the film's levels against the substrate's, from where a common vacuum level puts them."}, "search": ["the learned potential PET-MAD, with D3's dispersion, relaxed 32 placings of 4 pairs of endings, and has a work of separation of 1.78 J/m² for this one", "GaAs(100) is made neutral by a partly filled outer plane, and ends, before relaxing and in 2 cells of its face, in Ga, As₂ at 1.4 Å, Ga₂ at 2.8 Å", "SrRuO₃ ends, before relaxing and in one cell of its face, in Ru₂O₂, O₂ at 0.5 Å, Sr₂O₂ at 2.2 Å", "in the search, ferromagnetic SrRuO₃ kept its bulk's structure throughout"], "other_endings": ["in the same DFT with GaAs ending in As, Ga₂ at 1.4 Å, As₂ at 2.8 Å, which ranks 0.54 J/m² behind: electron barrier 0.80 eV, hole barrier 0.51 eV, dipole −0.57 eV and work of separation 1.79 J/m², with a bare ionisation energy of 5.98 eV for GaAs and O–Ga nearest across (its joined cell's furthest atom, of As, moved 1.17 Å; less sure, for a field in a slab and states deep in a bare slab's gap)", "in the same DFT with SrRuO₃ ending in Sr₂O₂, Ru₂O₂ at 1.8 Å, O₂ at 2.2 Å, which ranks 0.78 J/m² behind: electron barrier 1.28 eV, hole barrier 0.02 eV, dipole −2.58 eV and work of separation 1.10 J/m², with a bare work function of 2.27 eV for SrRuO₃ and O–Ga nearest across (its joined cell's furthest atom, of Ga, moved 0.67 Å; less sure, for charge in r²SCAN's own bands)"], "bonding": "shortest distance across 1.83 Å (O–Ga, the film's atom first); contacts within 1.17 times their covalent radii and 0.7 Å of both atoms' shortest: O–Ga 3.1 per nm² at 1.83 Å, Ru–As 6.3 per nm² at 2.56–2.57 Å", "structure": {"cell_A": [[3.995, 3.995, 0.0], [-3.995, 3.995, 0.0], [0.0, 0.0, 46.08]], "symbols": "Ga As As Ga Ga As As Ga Ga As As Ga Ga As As Ga Ga As As Ga Ga As As Ga Ga As As Ga Ga As As Ga Sr Sr O O O O Ru Ru O O Sr Sr O O O O Ru Ru O O Sr Sr O O O O Ru Ru O O", "substrate_atoms": 32, "positions_from_the_learned_potential_A": [[-3.99, 3.99, 6.94], [-0.0, 5.7, 7.03], [-0.01, 2.29, 7.03], [1.99, 2.0, 8.54], [1.99, 5.99, 8.54], [-2.0, 3.99, 9.99], [2.0, 3.99, 9.99], [0.0, 0.0, 11.4], [-0.0, 3.99, 11.4], [-0.0, 5.99, 12.81], [-0.0, 2.0, 12.81], [2.0, 2.0, 14.22], [-2.0, 2.0, 14.22], [-2.0, 3.99, 15.63], [2.0, 3.99, 15.63], [0.0, 0.0, 17.05], [-0.0, 3.99, 17.05], [-0.0, 5.99, 18.46], [-0.0, 2.0, 18.46], [2.0, 2.0, 19.87], [-2.0, 2.0, 19.87], [-2.0, 3.99, 21.28], [2.0, 3.99, 21.28], [-0.0, 0.01, 22.71], [-0.0, 4.0, 22.68], [-0.01, 5.98, 24.09], [0.01, 2.02, 24.11], [-1.98, 5.99, 25.56], [1.98, 5.99, 25.5], [-2.32, 3.97, 26.96], [2.31, 4.04, 26.95], [0.0, 3.89, 27.43], [-0.09, 2.1, 39.14], [-0.06, 6.12, 39.14], [-1.75, 4.22, 39.14], [1.81, 3.78, 39.14], [1.78, 6.02, 37.44], [0.01, 0.26, 37.44], [2.01, 4.02, 37.22], [-1.98, 4.02, 37.22], [-1.75, 6.01, 37.0], [0.01, 3.78, 37.0], [0.12, 1.94, 35.3], [0.09, 5.91, 35.3], [-2.22, 3.81, 35.3], [2.22, 4.25, 35.3], [0.01, 3.78, 33.59], [-1.75, 6.01, 33.59], [-1.98, 4.02, 33.37], [2.01, 4.02, 33.37], [0.01, 0.26, 33.15], [1.78, 6.02, 33.15], [-0.09, 2.1, 31.45], [-0.06, 6.12, 31.45], [-1.75, 4.22, 31.45], [1.81, 3.78, 31.45], [1.78, 6.02, 29.75], [0.01, 0.26, 29.75], [2.01, 4.02, 29.53], [-1.98, 4.02, 29.53], [-1.75, 6.01, 29.3], [0.01, 3.78, 29.3]], "relaxed_positions_A": [[-3.99, 3.99, 6.94], [-0.0, 5.7, 7.03], [-0.01, 2.29, 7.03], [1.99, 2.0, 8.54], [1.99, 5.99, 8.54], [-2.0, 3.99, 9.99], [2.0, 3.99, 9.99], [0.0, 0.0, 11.4], [0.0, 3.99, 11.4], [0.0, 5.99, 12.81], [0.0, 2.0, 12.81], [2.0, 2.0, 14.22], [-2.0, 2.0, 14.22], [-2.0, 3.99, 15.63], [2.0, 3.99, 15.63], [0.0, 0.0, 17.05], [0.0, 3.99, 17.05], [0.0, 5.99, 18.46], [0.0, 2.0, 18.46], [2.0, 2.0, 19.87], [-2.0, 2.0, 19.87], [-2.0, 3.99, 21.28], [2.0, 3.99, 21.28], [-0.0, 0.01, 22.71], [0.0, 4.0, 22.68], [-0.01, 5.97, 24.1], [0.01, 2.03, 24.11], [-1.99, 6.0, 25.55], [1.99, 6.0, 25.52], [-2.31, 3.99, 26.95], [2.3, 4.02, 26.94], [-0.0, 3.96, 27.47], [-0.09, 2.08, 39.16], [-0.06, 6.1, 39.16], [-1.75, 4.2, 39.16], [1.81, 3.76, 39.16], [1.78, 6.0, 37.46], [0.01, 0.24, 37.46], [2.01, 4.0, 37.24], [-1.98, 4.0, 37.24], [-1.75, 5.99, 37.02], [0.02, 3.76, 37.02], [0.12, 1.92, 35.31], [0.09, 5.89, 35.31], [-2.22, 3.79, 35.31], [2.22, 4.23, 35.31], [0.02, 3.81, 33.65], [-1.79, 5.99, 33.61], [-1.98, 3.98, 33.38], [2.02, 4.0, 33.38], [0.02, 0.19, 33.11], [1.82, 5.99, 33.18], [-0.07, 2.1, 31.38], [-0.02, 6.01, 31.39], [-1.65, 4.14, 31.47], [1.72, 3.82, 31.47], [1.88, 6.01, 29.72], [0.01, 0.14, 29.78], [2.11, 3.98, 29.5], [-2.09, 4.01, 29.51], [-1.83, 5.99, 29.47], [0.01, 3.83, 29.29]], "largest_force_eV_per_A": 0.038}, "notes_on_the_results": {"warnings": ["GaAs's bare levels, and so the dipole, are those of its partly filled plane, and may be far from a real surface's. So may the line-up, where the crystals hardly bond."]}, "run_times": ["structure search with the learned potential PET-MAD and D3 (62 atoms): 215 s on 16 vCPUs (AMD EPYC).", "r²SCAN+rVV10 potentials and edges of a bulk crystal in our DFT code (2 atoms): 9 s on 16 vCPUs (Intel Xeon).", "HSE06 band edges of a bulk crystal in our DFT code (2 atoms): 11 s on 16 vCPUs (Intel Xeon).", "r²SCAN+rVV10 relaxation of a slab in our DFT code, 7 runs (30 to 62 atoms): 41 to 979 s each on 16 vCPUs (AMD EPYC, Intel Xeon).", "r²SCAN+rVV10 single point of a slab in our DFT code, 7 runs (30 to 62 atoms): 50 to 348 s each on 16 vCPUs (AMD EPYC, Intel Xeon)."]}